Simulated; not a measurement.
{"series": "Ordered monolayers: R–OH → RO* + H*; bare wurtzite ZnO(10-10); 2.39 molecules per nm²", "what_changes": "the tail", "about": "These values are gathered from the members' own records, and the series may have further members that aren't given here. A pair of members is compared in the methods that have both. The methods disagree on it if two put it in opposite orders, each by more than any stated margin, and it's otherwise too close to tell if one is within that margin. Signs are counted likewise. A percentage is null where the mean size is within the margin. Agreement between methods doesn't show that they're right.", "quantities": [{"quantity": "the energy of the equation, per molecule, in eV", "methods_and_checks": ["Plane-wave PAW DFT in VASP 6.6.1, at 0 K with no vibrations. rev-vdW-DF2 relaxed the structures, and r²SCAN+rVV10, optB88-vdW and BEEF-vdW are single points on those. These calculations missed our marks against measured monolayers, as their changes of work function are off by 69 to 87%, mostly too negative, and their energies are unchecked. A second, harder search of 55 random layers found a packing over 0.1 eV lower for 3 of them, by up to 0.3 eV (16%). It moved their changes of work function, which depend strongly on the packing, by about 0.14 eV (12%) on average, and by up to 1.6 eV."], "members": [{"member": "R = phenyl", "rev-vdW-DF2": -2.08, "r²SCAN+rVV10": -2.34, "optB88-vdW": -2.29, "BEEF-vdW": -1.73}, {"member": "R = 1H,1H,2H,2H-perfluorodecyl", "note": "Protons moved as it relaxed. In each cell the molecules have given 1 to the face, where by the equation they give 2. The values are of the relaxed structure.", "rev-vdW-DF2": -1.96, "r²SCAN+rVV10": -2.24, "optB88-vdW": -2.49, "BEEF-vdW": -1.92}], "agreement": {"margin": 0.1, "all methods": {"on_each_member's_sign": {"agree": 2, "disagree": 0}, "on_each_pair's_order": {"agree": 0, "disagree": 1}}, "r²SCAN+rVV10 against rev-vdW-DF2": {"on_each_member's_sign": {"agree": 2, "disagree": 0}, "on_each_pair's_order": {"agree": 0, "disagree": 0, "too_close_to_tell": 1}, "mean_difference": -0.27, "mean_absolute_difference_as_percent_of_the_mean_size": 13.4, "mean_absolute_difference_in_changes_between_members_as_percent_of_their_mean_size": 16.7}, "optB88-vdW against rev-vdW-DF2": {"on_each_member's_sign": {"agree": 2, "disagree": 0}, "on_each_pair's_order": {"agree": 0, "disagree": 1}, "mean_difference": -0.37, "mean_absolute_difference_as_percent_of_the_mean_size": 18.3, "mean_absolute_difference_in_changes_between_members_as_percent_of_their_mean_size": 266.7}, "BEEF-vdW against rev-vdW-DF2": {"on_each_member's_sign": {"agree": 2, "disagree": 0}, "on_each_pair's_order": {"agree": 0, "disagree": 1}, "mean_difference": 0.195, "mean_absolute_difference_as_percent_of_the_mean_size": 9.7, "mean_absolute_difference_in_changes_between_members_as_percent_of_their_mean_size": 258.3}}}, {"quantity": "the change of work function, in eV", "methods_and_checks": ["Plane-wave PAW DFT in VASP 6.6.1, at 0 K with no vibrations. rev-vdW-DF2 relaxed the structures, and r²SCAN+rVV10, optB88-vdW and BEEF-vdW are single points on those. These calculations missed our marks against measured monolayers, as their changes of work function are off by 69 to 87%, mostly too negative, and their energies are unchecked. A second, harder search of 55 random layers found a packing over 0.1 eV lower for 3 of them, by up to 0.3 eV (16%). It moved their changes of work function, which depend strongly on the packing, by about 0.14 eV (12%) on average, and by up to 1.6 eV."], "members": [{"member": "R = phenyl", "rev-vdW-DF2": -0.58, "r²SCAN+rVV10": -0.53, "optB88-vdW": -0.58, "BEEF-vdW": -0.51}, {"member": "R = 1H,1H,2H,2H-perfluorodecyl", "note": "Protons moved as it relaxed. In each cell the molecules have given 1 to the face, where by the equation they give 2. The values are of the relaxed structure.", "rev-vdW-DF2": 0.02, "r²SCAN+rVV10": 0.05, "optB88-vdW": 0.02, "BEEF-vdW": 0.07}], "agreement": {"margin": 0.3, "all methods": {"on_each_member's_sign": {"agree": 1, "disagree": 0, "too_close_to_tell": 1}, "on_each_pair's_order": {"agree": 1, "disagree": 0}}, "r²SCAN+rVV10 against rev-vdW-DF2": {"on_each_member's_sign": {"agree": 1, "disagree": 0, "too_close_to_tell": 1}, "on_each_pair's_order": {"agree": 1, "disagree": 0}, "mean_difference": 0.04, "mean_absolute_difference_as_percent_of_the_mean_size": null, "mean_absolute_difference_in_changes_between_members_as_percent_of_their_mean_size": 3.3}, "optB88-vdW against rev-vdW-DF2": {"on_each_member's_sign": {"agree": 1, "disagree": 0, "too_close_to_tell": 1}, "on_each_pair's_order": {"agree": 1, "disagree": 0}, "mean_difference": 0.0, "mean_absolute_difference_as_percent_of_the_mean_size": null, "mean_absolute_difference_in_changes_between_members_as_percent_of_their_mean_size": 0.0}, "BEEF-vdW against rev-vdW-DF2": {"on_each_member's_sign": {"agree": 1, "disagree": 0, "too_close_to_tell": 1}, "on_each_pair's_order": {"agree": 1, "disagree": 0}, "mean_difference": 0.06, "mean_absolute_difference_as_percent_of_the_mean_size": null, "mean_absolute_difference_in_changes_between_members_as_percent_of_their_mean_size": 3.3}}}]}